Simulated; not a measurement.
{"property": "segregation of a dopant, solute or vacancy to a planar fault", "host": "GaP", "host_structure": "zinc-blende", "fault": "antiphase boundary on (1 1 0)", "guest": "C on a site of Ga, at a charge of +1", "series": ["Guests on sites of Ga at the antiphase boundary on (1 1 0) in zinc-blende GaP"], "definition": "A segregation energy is that of the cell with the guest at a site, less that with it at the reference, 8.7 Å from the fault's middle. A negative one means that the fault binds the guest. The two elements change places across the boundary, so that as built like atoms bond, as many of each. As the clean fault relaxed, its two sides moved 0.4 Å sideways from the ideal structure's. The cell has a uniform background of opposite charge, and no free carriers. The record is for this charge alone, which needn't be the stable one.", "method": "r²SCAN in VASP 6.6.1, with plane waves and PAW, in a fixed periodic cell of 216 sites, in which the faults lie 17 Å apart and the guest 10.9 Å from its images. The learned potential PET-MAD, which knows no charge, relaxed 20 starts, with the guest or its neighbours pushed off each site. r²SCAN relaxed every atom, from each ideal site, shaken and without symmetry. It took the PAW files P, Ga and C, and our own optimiser moved the atoms. Any Bader charges are critic2's, on VASP's grid, and any moments are within the PAW spheres. The plane waves had a cutoff of 500 eV, with Gaussian smearing of 0.01 eV, and energies are taken to zero width. The k-mesh was 2×2×1, shifted off Γ. Each final structure was run with and without spin, unless it had closed shells and a gap of over 0.4 eV, and the lower state kept. HSE06 and PBEsol repeated the main sites as single points on r²SCAN's structures, at 500 and 500 eV. The structures were scaled by 1.001 for PBEsol, which brings the pure host to that functional's own volume. HSE06 began from r²SCAN's spin, at the one k-point (¼, ¼, ¼) and with a coarser grid for the orbitals, and its energies add r²SCAN's change from those to its own mesh and grid. There is no spin–orbit coupling, and no vibration or temperature. Neighbours are listed out to 2.89 Å, or to 1.22 times the nearest one's distance if that is more. The clean fault's and the perfect crystal's values are from smaller cells, with their own meshes and cutoffs. VASP's warning BRMIX is harmless where it comes from starting a charged cell with neutral atoms' densities.", "known_errors": "No segregation energy has been checked against a measurement. Wider or longer cells moved ten guests' energies by 0.003 eV (3%) on average, and at most by 0.019. A search with about three times the starts, and harder shakes, changed one of 32 cases drawn at random by over 0.01 eV: an interstitial H, by 0.08. None of those guests had a lone pair. Any checks and tests that are quoted were made in another program, our DFT code, on like cells. On 33 cases in semiconductors, the two programs' segregation energies differed on average by 0.005 eV (2%) in r²SCAN and 0.004 (2%) in HSE06, and at most by 0.04 of 1.5 eV.", "doubts": ["Some of these results are doubtful; see the notes after them."], "segregation_energy_on_the_site_nearest_the_fault's_middle_eV": {"r2SCAN": -0.863, "HSE06": -0.839, "PBEsol": -0.693}, "agreement": "The methods agree on the sign. They span 0.17, or 21% of their mean size.", "sites": [{"height_ang": -0.92, "segregation_energy_eV": {"r2SCAN": -0.863, "HSE06": -0.839, "PBEsol": -0.693}, "r2SCAN": {"without_the_guest": {"neighbours_ang": "1 P at 2.362, 2 P at 2.398, 1 Ga at 2.407"}, "neighbours_ang": "1 P at 1.958, 2 P at 1.978, 1 Ga at 2.198", "move_off_the_site_ang": 0.09, "bader_charge_e": -1.1, "gap_on_a_mesh_that_misses_the_band_edges_eV": 1.04}}, {"height_ang": -2.88, "segregation_energy_eV": {"r2SCAN": 0.196, "HSE06": 0.226, "PBEsol": 0.203}, "r2SCAN": {"without_the_guest": {"neighbours_ang": "2 P at 2.364, 1 P at 2.380, 1 P at 2.406"}, "neighbours_ang": "2 P at 1.988, 1 P at 1.994, 1 P at 2.042", "move_off_the_site_ang": 0.01, "bader_charge_e": -1.0, "gap_on_a_mesh_that_misses_the_band_edges_eV": 0.86}}, {"height_ang": -4.86, "segregation_energy_eV": {"r2SCAN": -0.138}, "r2SCAN": {"without_the_guest": {"neighbours_ang": "1 P at 2.353, 1 P at 2.359, 2 P at 2.367"}, "neighbours_ang": "1 P at 1.970, 1 P at 1.976, 2 P at 1.999", "move_off_the_site_ang": 0.01, "bader_charge_e": -1.0, "gap_on_a_mesh_that_misses_the_band_edges_eV": 0.97}}, {"height_ang": -6.76, "segregation_energy_eV": {"r2SCAN": 0.142}, "r2SCAN": {"without_the_guest": {"neighbours_ang": "2 P at 2.367, 2 P at 2.375"}, "neighbours_ang": "2 P at 1.989, 2 P at 1.997", "move_off_the_site_ang": 0.02, "bader_charge_e": -1.0, "gap_on_a_mesh_that_misses_the_band_edges_eV": 0.92}}, {"height_ang": 8.7, "role": "the reference", "stands_at_eV": 0.0, "r2SCAN": {"without_the_guest": {"neighbours_ang": "2 P at 2.361, 2 P at 2.368"}, "neighbours_ang": "2 P at 1.977, 2 P at 2.002", "move_off_the_site_ang": 0.02, "bader_charge_e": -1.0, "gap_on_a_mesh_that_misses_the_band_edges_eV": 1.02}}], "clean_fault_r2SCAN": {"energy_mJ_per_m2": 569, "expansion_along_the_normal_ang": 0.016, "volume_for_each_site_ang3": 20.44}, "perfect_crystal_r2SCAN": {"space_group": "F-43m (216)", "unstrained_cell_to_which_the_indices_refer": {"a_ang": 5.466, "b_ang": 5.466, "c_ang": 5.466, "alpha": 90.0, "beta": 90.0, "gamma": 90.0}, "bulk_modulus_at_fixed_shape_and_sites_GPa": 91, "unstrained_gap_on_its_own_denser_mesh_eV": 1.9}, "structures_r2SCAN": {"about": "The atoms are those nearest the guest, in Å from it, with z along the fault's normal.", "cell_ang": [[0.0, 10.933, 0.0], [-11.596, 0.0, 0.0], [0.0, 0.0, 34.819]], "at_a_height_of_-0.92_ang": ["C 0.000 0.000 0.000", "P 0.001 -1.102 -1.618", "P 1.641 1.102 -0.009", "P -1.642 1.102 -0.009", "Ga 0.000 -1.421 1.676", "P 1.856 2.314 1.859", "P -1.857 2.314 1.859", "Ga -1.921 -2.616 -1.835", "Ga 1.923 -2.616 -1.836", "Ga 0.002 0.063 -3.773", "Ga -1.859 2.707 -1.907", "Ga 1.860 2.707 -1.906", "P 0.000 -0.374 3.802", "Ga 3.825 -0.148 0.037", "Ga -3.826 -0.148 0.038", "P 1.881 -2.960 1.860", "P -1.881 -2.960 1.860", "Ga 0.000 3.829 1.873"], "at_the_reference": ["C 0.000 0.000 0.000", "P 0.000 1.138 -1.617", "P 0.000 1.138 1.617", "P 1.636 -1.153 0.001", "P -1.637 -1.152 0.000", "Ga -0.001 -0.046 -3.750", "Ga 0.000 -0.045 3.750", "Ga 1.913 2.655 -1.860", "Ga 1.913 2.655 1.860", "Ga -1.914 2.655 -1.859", "Ga -1.913 2.655 1.860", "Ga 1.857 -2.665 -1.922", "Ga -1.858 -2.665 -1.923", "Ga -1.858 -2.665 1.923", "Ga 1.857 -2.666 1.924", "Ga 3.815 0.040 0.000", "Ga -3.816 0.041 0.000"]}, "notes_on_the_results": {"doubts": ["The two farthest sites differ by 0.142 eV, or 16% of the largest energy near the fault, so the reference is that uncertain."]}, "run_times": ["r²SCAN relaxation of the perfect crystal, in VASP (2 atoms): 101 s on 16 vCPUs (AMD EPYC).", "a search of a boundary's structures on the learned potential PET-MAD (36 atoms): 53 s on 16 vCPUs (AMD EPYC).", "r²SCAN relaxation of a fault, with single points of it and of the perfect crystal, in VASP (36 atoms): 2,203 s on 32 vCPUs (AMD EPYC).", "a search of a guest's sites and forms on the learned potential PET-MAD (216 atoms): 103 s on 16 vCPUs (AMD EPYC).", "r²SCAN runs of the wide cell without a guest, in VASP, 2 runs (216 atoms): 546 to 2,933 s each on 32 vCPUs (AMD EPYC, Intel Xeon).", "r²SCAN relaxation and single point of a guest at one site, in VASP, 5 runs (216 atoms): 4,601 to 8,712 s each on 32 vCPUs (AMD EPYC).", "HSE06 single points on r²SCAN's structures, in VASP, 3 runs (216 atoms): 3,750 to 4,421 s each on 32 vCPUs (AMD EPYC, Intel Xeon).", "PBEsol search for the perfect crystal's volume, in VASP (2 atoms): 11 s on 16 vCPUs (AMD EPYC).", "PBEsol single points on r²SCAN's structures, in VASP, 3 runs (216 atoms): 435 to 506 s each on 32 vCPUs (AMD EPYC, Intel Xeon)."]}